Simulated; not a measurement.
{"title": "Ordered monolayers of R–NH₂ (R = dodecyl) on bare GaN(10-10)", "method": "Plane-wave PAW DFT in VASP 6.6.1, at 0 K with no vibrations. rev-vdW-DF2 relaxed the structures, and r²SCAN+rVV10, optB88-vdW and BEEF-vdW are single points on those. The three vdW-DFs use VASP's recommended PAW datasets at 500 eV, and r²SCAN+rVV10 harder ones at 600 eV. The single points have real-space projectors, a dipole correction and on a metal a finer mesh of k-points than the relaxations. Smearing is Gaussian, of 0.15 eV on a metal and otherwise 0.03, and energies are extrapolated to none. At each density, rigid molecules with extended chains were packed from random starts, the learned potential PET-MAD-S with D3 relaxed and varied the best of those, and DFT relaxed the lowest few. The free molecule is the lowest of up to four conformers, with its chain extended. A second search on the potential began from the lowest arrangements of the heads and their protons that it had found with ethyl tails. Where a layer seemed to lie too high it had a further start, which was built from a like layer with another tail or on a like face, or came from a longer search on the potential.", "known_errors": "This kind of calculation missed our marks against measured monolayers, each of which was compared at its measured density, or else at the one with the lowest energy per molecule. For 33 layers the change of work function was off by 0.5 to 0.6 eV (69 to 87%, by the functional), mostly too negative, which is about as poor as guessing one value. Only 8 of those were measured from a clean face, and there rev-vdW-DF2 was off by 0.4 eV (56%). The tilts of 22 were off by 23° (109%), mostly too large. The thicknesses of 13 were off by 18%, and the densities of 18 by 19%, both mostly too small. The energies are unchecked. A second, harder search of 55 random layers found a packing over 0.1 eV lower for 3 of them, by up to 0.3 eV (16%). It moved their changes of work function, which depend strongly on the packing, by about 0.14 eV (12%) on average, and by up to 1.6 eV. Finer k-points moved 16 layers' energies by at most 0.02 eV (0.3% on average). The layer is a perfect crystal with at most three molecules in its cell, on a flat face. So small a cell can space the heads unevenly, which overstates a layer's crowding. A real layer has disordered chains, domains and pinholes, and may rebuild the face, as thiolates do on Cu, Ag and Au by binding adatoms. The search started from the stated form of the head, with acidic protons free to move, so another form may be lower. No barrier to forming the layer, or to its falling apart, was calculated. The energies leave out the entropy that a gas loses on binding, and any solvent, so they don't by themselves say which density forms. ", "face": {"name": "bare GaN(10-10)", "made": "The slab was cut from the bulk crystal, with 4 bilayers and a bare, relaxed back. The lowest 2 are held. It keeps the lattice constants of r²SCAN+rVV10, and was relaxed again in each layer's own cell."}, "molecule": {"formula": "C₁₂H₂₇N", "smiles": "NCCCCCCCCCCCC", "R": "dodecyl"}, "equation": "R–NH₂ → RNH₂*", "notation": "* marks what is on the face, and a negative energy is downhill from the clean face and the gas. A tilt is from the face's normal, and the thickness runs from the clean face's highest atom to each molecule's highest, both other than H, and is averaged over the cell's molecules. The change of work function is that of the vacuum level over the face, against that under the slab. It leaves out band bending.", "layers": [{"molecules_per_nm²": 4.06, "area_per_molecule_Å²": 24.7, "molecules_in_the_cell": 2, "k_points": "2×3", "energy_of_the_equation_per_molecule_eV": {"rev-vdW-DF2": -2.81, "r²SCAN+rVV10": -3.0, "optB88-vdW": -3.29, "BEEF-vdW": -2.28}, "energy_per_area_in_rev-vdW-DF2_eV_per_nm²": -11.4, "change_of_work_function_eV": {"rev-vdW-DF2": -1.83, "r²SCAN+rVV10": -1.8, "optB88-vdW": -1.83, "BEEF-vdW": -1.75}, "tilt_of_each_tail_degrees": [46, 46], "thickness_Å": 12.3, "gauche_bonds_within_the_cell's_tails": 0, "each_molecule's_bonds_to_the_face_Å": ["N–Ga 1.93", "N–Ga 2.05"], "packings_relaxed_with_the_potential": 240, "DFT's_other_packings_above_it_eV_per_molecule": [0.12], "doubts": ["Some of these results are doubtful; see the notes after them."], "notes_on_the_results": {"doubts": ["Protons moved as it relaxed. In each cell the molecules have given 1 to the face, where by the equation they give none. The values are of the relaxed structure."]}}, {"molecules_per_nm²": 3.04, "area_per_molecule_Å²": 32.9, "molecules_in_the_cell": 1, "k_points": "3×3", "energy_of_the_equation_per_molecule_eV": {"rev-vdW-DF2": -2.99, "r²SCAN+rVV10": -3.21, "optB88-vdW": -3.47, "BEEF-vdW": -2.54}, "energy_per_area_in_rev-vdW-DF2_eV_per_nm²": -9.1, "change_of_work_function_eV": {"rev-vdW-DF2": -0.75, "r²SCAN+rVV10": -0.69, "optB88-vdW": -0.74, "BEEF-vdW": -0.64}, "tilt_of_each_tail_degrees": [59], "thickness_Å": 9.7, "gauche_bonds_within_the_cell's_tails": 0, "each_molecule's_bonds_to_the_face_Å": ["N–Ga 1.90"], "packings_relaxed_with_the_potential": 236, "DFT's_other_packings_above_it_eV_per_molecule": [0.01, 0.04], "doubts": ["Some of these results are doubtful; see the notes after them."], "notes_on_the_results": {"doubts": ["Protons moved as it relaxed. In each cell the molecules have given 1 to the face, where by the equation they give none. The values are of the relaxed structure."]}}, {"molecules_per_nm²": 2.43, "area_per_molecule_Å²": 41.1, "molecules_in_the_cell": 2, "k_points": "2×2", "energy_of_the_equation_per_molecule_eV": {"rev-vdW-DF2": -2.88, "r²SCAN+rVV10": -3.1, "optB88-vdW": -3.34, "BEEF-vdW": -2.46}, "energy_per_area_in_rev-vdW-DF2_eV_per_nm²": -7.0, "change_of_work_function_eV": {"rev-vdW-DF2": -0.54, "r²SCAN+rVV10": -0.49, "optB88-vdW": -0.53, "BEEF-vdW": -0.45}, "tilt_of_each_tail_degrees": [65, 65], "thickness_Å": 8.3, "gauche_bonds_within_the_cell's_tails": 0, "each_molecule's_bonds_to_the_face_Å": ["N–Ga 1.87", "N–Ga 1.88"], "packings_relaxed_with_the_potential": 236, "DFT's_other_packings_above_it_eV_per_molecule": [0.12, 0.27], "doubts": ["Some of these results are doubtful; see the notes after them."], "notes_on_the_results": {"doubts": ["Protons moved as it relaxed. In each cell the molecules have given 2 to the face, where by the equation they give none. The values are of the relaxed structure."]}}], "between_the_densities": {"molecules_per_nm²_with_the_lowest_energy_per_molecule": {"rev-vdW-DF2": 3.04, "r²SCAN+rVV10": 3.04, "optB88-vdW": 3.04, "BEEF-vdW": 3.04}, "one_density_is_within_0.05_eV_of_the_lowest_in_every_method": true, "energy_of_each_added_molecule_eV": {"from 2.43 to 3.04 per nm²": {"rev-vdW-DF2": -3.4, "r²SCAN+rVV10": -3.6, "optB88-vdW": -4.0, "BEEF-vdW": -2.9}, "from 3.04 to 4.06 per nm²": {"rev-vdW-DF2": -2.3, "r²SCAN+rVV10": -2.4, "optB88-vdW": -2.7, "BEEF-vdW": -1.5}}, "note": "An added molecule's energy is a small difference between two layers, which magnifies their errors several times."}, "structure_of_one_layer": {"molecules_per_nm²": 4.06, "cell_Å": [[8.376, 4.547, 0.0], [-2.469, 4.547, 0.0], [0.0, 0.0, 48.0]], "atoms_Å": ["Ga 4.11 2.42 1.25 held", "N 3.26 3.99 1.00 held", "Ga 4.36 5.29 1.80 held", "N 3.43 7.00 1.88 held", "Ga 5.57 3.05 3.78 held", "N 4.65 4.75 3.73 held", "Ga 5.75 6.06 4.62 held", "N 4.81 7.78 4.65 held", "Ga 4.51 8.34 6.52", "N 6.05 5.51 6.49", "Ga -1.23 2.28 7.43", "N -2.17 4.00 7.43", "Ga -2.54 4.52 9.30", "N -0.92 1.73 9.28", "Ga 0.18 3.02 10.24", "N -0.77 4.72 10.15", "Ga 6.90 3.93 1.25 held", "N 6.05 5.51 1.00 held", "Ga -1.23 2.26 1.80 held", "N -2.16 3.97 1.88 held", "Ga -0.01 0.02 3.78 held", "N -0.94 1.72 3.73 held", "Ga 0.16 3.03 4.62 held", "N -0.77 4.75 4.65 held", "Ga -1.08 5.31 6.51", "N 0.46 2.47 6.49", "Ga 1.54 3.79 7.40", "N 0.62 5.50 7.43", "Ga 0.36 6.08 9.31", "N 1.86 3.22 9.29", "Ga 2.89 4.69 9.92", "N 2.01 6.27 10.23", "Ga 1.32 0.90 1.25 held", "N 0.46 2.48 1.00 held", "Ga 1.56 3.78 1.80 held", "N 0.64 5.49 1.88 held", "Ga 2.78 1.54 3.78 held", "N 1.86 3.24 3.73 held", "Ga 2.95 4.55 4.62 held", "N 2.02 6.26 4.65 held", "Ga 1.73 6.83 6.52", "N 3.26 4.00 6.50", "Ga 4.36 5.32 7.41", "N 3.42 7.03 7.45", "Ga 3.14 7.58 9.38", "N 4.68 4.75 9.30", "Ga 5.72 6.17 10.15", "N 4.81 7.80 10.27", "N 0.38 2.46 12.08", "C 1.70 2.41 12.73", "C 2.17 3.73 13.33", "C 1.33 4.19 14.52", "C 1.83 5.50 15.12", "C 0.98 5.98 16.30", "C 1.48 7.29 16.90", "C 0.64 7.78 18.08", "C 1.15 9.09 18.68", "C 0.31 9.57 19.87", "C 0.82 10.87 20.49", "C -0.03 11.33 21.68", "C 0.48 12.61 22.32", "H -0.22 3.06 12.65", "H 1.50 0.48 11.11", "H 1.69 1.65 13.54", "H 2.46 2.06 12.00", "H 3.23 3.62 13.65", "H 2.16 4.52 12.55", "H 0.28 4.33 14.21", "H 1.33 3.40 15.29", "H 2.88 5.38 15.45", "H 1.84 6.28 14.34", "H 0.97 5.20 17.09", "H -0.07 6.10 15.97", "H 1.49 8.07 16.11", "H 2.53 7.17 17.22", "H -0.41 7.91 17.75", "H 0.62 7.00 18.86", "H 1.17 9.87 17.90", "H 2.20 8.96 19.00", "H -0.74 9.70 19.54", "H 0.29 8.78 20.64", "H 0.84 11.66 19.72", "H 1.86 10.73 20.82", "H -1.08 11.47 21.34", "H -0.07 10.52 22.44", "H 0.54 13.43 21.58", "H -0.17 12.96 23.14", "H 1.49 12.47 22.73", "N 6.22 5.45 12.01", "C 5.31 5.87 13.12", "C 5.77 7.19 13.71", "C 4.88 7.71 14.84", "C 5.41 9.01 15.44", "C 4.56 9.54 16.60", "C 5.11 10.83 17.22", "C 4.27 11.34 18.39", "C 4.81 12.63 19.01", "C 3.98 13.13 20.19", "C 4.52 14.41 20.82", "C 3.71 14.89 22.02", "C 4.26 16.17 22.64", "H 6.30 4.43 11.85", "H 7.20 5.79 12.18", "H 4.29 5.97 12.72", "H 5.29 5.09 13.90", "H 6.79 7.07 14.11", "H 5.81 7.95 12.90", "H 3.85 7.86 14.46", "H 4.80 6.94 15.63", "H 6.44 8.85 15.80", "H 5.48 9.78 14.65", "H 4.49 8.76 17.39", "H 3.52 9.71 16.26", "H 5.18 11.61 16.44", "H 6.15 10.65 17.57", "H 3.23 11.51 18.05", "H 4.21 10.56 19.17", "H 4.87 13.42 18.24", "H 5.86 12.46 19.35", "H 2.94 13.29 19.86", "H 3.93 12.34 20.97", "H 4.55 15.21 20.05", "H 5.57 14.25 21.13", "H 2.66 15.05 21.71", "H 3.68 14.09 22.78", "H 4.30 16.99 21.90", "H 3.63 16.52 23.48", "H 5.28 16.02 23.02"]}, "run_times": ["rev-vdW-DF2 relaxation of a molecule in VASP, with the learned potential PET-MAD-S choosing the steps, 2 runs (40 atoms): 335 to 375 s each on 32 vCPUs (AMD EPYC).", "single points of a molecule in VASP, in rev-vdW-DF2, optB88-vdW, BEEF-vdW (40 atoms): 439 s on 32 vCPUs (AMD EPYC).", "single points of a molecule in VASP, in r²SCAN+rVV10 (40 atoms): 391 s on 32 vCPUs (AMD EPYC).", "search over packings with the learned potential PET-MAD-S and D3, 12 runs (68 to 160 atoms): 268 to 1,015 s each on 32 vCPUs (AMD EPYC, Intel Xeon).", "rev-vdW-DF2 relaxation in VASP, with the learned potential PET-MAD-S choosing the steps, 10 runs (72 to 160 atoms): 375 to 2,615 s each on 32 vCPUs (AMD EPYC, Intel Xeon).", "rev-vdW-DF2 relaxation in VASP, with the learned potential PET-MAD-S choosing the steps, 4 runs (32 to 48 atoms): 432 to 685 s each on 16 vCPUs (AMD EPYC, Intel Xeon).", "single points in VASP, in rev-vdW-DF2, optB88-vdW, BEEF-vdW, 4 runs (72 to 160 atoms): 427 to 2,719 s each on 32 vCPUs (AMD EPYC, Intel Xeon).", "single points in VASP, in r²SCAN+rVV10, 6 runs (32 to 160 atoms): 1,507 to 7,572 s each on 32 vCPUs (AMD EPYC).", "single points in VASP, in rev-vdW-DF2, with spin, 3 runs (72 to 160 atoms): 494 to 1,528 s each on 32 vCPUs (AMD EPYC, Intel Xeon).", "single points in VASP, in rev-vdW-DF2, optB88-vdW, BEEF-vdW, 2 runs (32 to 48 atoms): 788 to 1,422 s each on 16 vCPUs (Intel Xeon).", "search over packings with the learned potential PET-MAD-S and D3, 6 runs (42 to 72 atoms): 171 to 429 s each on 16 vCPUs (AMD EPYC, Intel Xeon)."]}